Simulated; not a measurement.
{"material": "amorphous Sb₂₃As₁₇Se₆₀", "family": "chalcogenide glasses", "design": {"Ge": 0, "As": 17, "Sb": 23, "Si": 0, "Ga": 0, "chalcogens": {"Se": 100}}, "nominal_atomic_percent": {"Sb": 23, "As": 17, "Se": 60.0}, "method": "One small cell of this glass. Two learned potentials were used, both NEPs fitted to r²SCAN-D3. The second is the first, fitted further with 1,739 structures of Sb with S, Se or Te. The second quenched this cell from the melt, at the density of its own larger glasses. The first's quench, which is also among the runs, only gave the glass's own record its density. r²SCAN-D3 in the DFT code relaxed the atoms without spin, with the volume held, and HSE06 was run on the result. A gap lies between a cell's highest filled and lowest empty levels at Γ. The gap without tail states leaves about four orbitals per hundred atoms out of each band. The formation energy is from the elements' crystals, with no correction. The quench is many orders of magnitude faster than any real melt's, and the glass has no hydrogen or pores, so a deposited film may be denser or lighter. This composition may crystallise or unmix when it is really melted. The potentials' structures are approximate, which can leave the gaps a little too narrow, and the second's haven't been compared with measurements. No glass with Sb and without Ge was compared with measurements.", "check_against_measurements": "None of these values has been checked against measurements.", "atoms_in_the_cell": {"As": 14, "Sb": 18, "Se": 48}, "shows_crystalline_order": false, "formation_energy_ev_per_atom": -0.116, "r2scan_gap_ev": null, "r2scan_gap_without_tail_states_ev": 1.574, "hse06_gap_ev": null, "hse06_gap_without_tail_states_ev": 1.989, "relaxation": {"converged": true, "largest_force_left_ev_per_angstrom": 0.016}, "structure_from_the_learned_potential": {"cubic_cell_side_angstrom": 13.371, "positions_angstrom": {"As": [[9.252, 6.292, 5.502], [12.913, 3.858, 2.77], [1.989, 12.331, 10.494], [0.734, 1.148, 9.659], [6.166, 6.359, 8.324], [0.631, 11.758, 4.26], [6.62, 7.057, 11.421], [10.123, 3.149, 7.992], [2.183, 9.214, 1.821], [7.982, 12.505, 12.849], [12.299, 6.659, 8.178], [7.308, 2.469, 2.374], [7.886, 6.076, 1.609], [2.832, 3.603, 3.396]], "Sb": [[13.246, 11.747, 0.346], [9.217, 9.587, 11.911], [3.434, 0.976, 3.645], [4.858, 11.65, 1.389], [11.787, 9.062, 5.142], [4.472, 8.789, 4.749], [4.25, 6.216, 1.805], [6.447, 2.222, 6.729], [5.4, 10.632, 10.563], [2.896, 11.418, 7.084], [8.555, 9.679, 7.136], [2.68, 5.077, 7.306], [0.917, 4.911, 11.215], [10.672, 13.127, 8.698], [2.012, 8.537, 9.527], [10.723, 1.277, 0.878], [11.327, 6.347, 0.186], [4.515, 3.317, 10.124]], "Se": [[0.595, 13.283, 2.425], [7.039, 4.689, 3.402], [3.4, 2.594, 7.86], [11.813, 9.96, 11.053], [8.661, 6.797, 7.788], [11.615, 5.813, 5.909], [4.131, 0.76, 1.189], [6.67, 12.975, 7.271], [1.779, 2.354, 11.47], [4.216, 11.338, 3.98], [5.685, 8.26, 2.509], [5.858, 12.922, 11.819], [11.987, 4.222, 12.226], [6.141, 5.35, 0.005], [13.165, 9.445, 1.58], [8.795, 3.037, 5.967], [11.645, 11.662, 4.82], [0.927, 3.811, 4.83], [5.222, 5.688, 6.213], [9.436, 1.636, 3.125], [1.514, 3.402, 1.395], [8.669, 12.333, 6.21], [7.397, 12.058, 1.764], [2.942, 10.454, 11.852], [11.752, 1.579, 7.169], [6.884, 4.22, 9.283], [1.296, 13.326, 5.977], [8.27, 10.694, 9.709], [12.743, 6.203, 2.411], [10.721, 12.021, 0.862], [12.797, 7.879, 10.863], [4.235, 9.072, 8.148], [9.299, 8.547, 4.418], [8.912, 1.572, 9.332], [6.081, 1.289, 4.199], [9.013, 7.065, 11.158], [0.95, 7.67, 7.23], [8.565, 1.431, 12.818], [11.103, 9.447, 7.617], [9.558, 4.554, 0.88], [2.134, 7.987, 3.905], [3.86, 12.867, 9.043], [0.062, 4.494, 8.731], [0.846, 10.944, 8.784], [12.149, 0.479, 10.821], [6.366, 9.119, 12.67], [2.67, 7.469, 0.202], [3.573, 5.755, 9.799]]}}, "structure_relaxed_by_dft": {"cubic_cell_side_angstrom": 13.371, "positions_angstrom": {"As": [[9.128, 6.377, 5.234], [13.215, 3.985, 2.444], [1.157, 12.71, 10.721], [0.563, 1.472, 9.533], [6.277, 6.141, 8.157], [0.448, 11.899, 4.572], [6.344, 7.303, 11.469], [10.097, 3.304, 7.845], [2.531, 9.116, 1.77], [7.866, 12.313, 12.9], [12.145, 6.741, 8.073], [7.319, 1.794, 2.254], [7.899, 5.623, 1.512], [3.011, 3.638, 3.712]], "Sb": [[0.372, 12.109, 0.79], [9.262, 9.537, 11.82], [3.47, 0.946, 3.865], [4.895, 11.555, 1.475], [11.717, 9.085, 5.168], [4.677, 8.712, 4.729], [4.273, 6.155, 1.841], [6.393, 2.395, 6.699], [5.224, 10.923, 10.489], [2.707, 11.476, 7.316], [8.504, 9.951, 7.298], [2.608, 5.322, 7.296], [0.913, 5.163, 11.162], [10.837, 13.222, 8.008], [1.931, 8.906, 10.137], [10.802, 1.125, 0.862], [11.275, 6.172, 0.147], [4.253, 2.987, 9.74]], "Se": [[0.468, 0.313, 2.946], [6.849, 4.144, 3.03], [3.013, 2.69, 7.473], [11.981, 9.352, 11.421], [8.588, 6.822, 7.555], [11.442, 5.91, 5.595], [3.944, 0.616, 1.358], [6.76, 13.19, 7.497], [1.878, 2.575, 11.281], [4.204, 11.211, 4.058], [5.96, 8.094, 2.576], [5.73, 13.039, 12.091], [12.48, 4.012, 12.685], [6.078, 5.462, 13.165], [0.199, 9.704, 1.767], [8.72, 3.048, 5.861], [11.449, 11.692, 4.671], [0.818, 3.747, 4.723], [5.192, 5.595, 6.077], [9.538, 1.341, 3.126], [2.058, 3.667, 1.476], [8.765, 12.611, 6.304], [7.426, 12.03, 1.912], [3.042, 10.57, 11.887], [11.829, 1.927, 6.794], [6.945, 4.001, 9.071], [1.029, 13.367, 6.395], [8.588, 11.029, 9.775], [12.788, 6.329, 2.305], [11.168, 11.891, 0.686], [12.075, 7.094, 10.813], [3.95, 8.916, 8.574], [9.252, 8.726, 4.378], [9.405, 1.561, 9.328], [6.174, 1.019, 4.256], [8.705, 7.082, 11.01], [0.694, 7.973, 7.429], [8.715, 1.17, 12.705], [11.022, 9.499, 7.655], [9.501, 4.225, 0.515], [2.446, 7.648, 3.754], [3.979, 12.969, 8.965], [13.358, 4.574, 8.748], [0.651, 11.008, 9.005], [12.314, 0.362, 10.916], [6.4, 9.307, 12.694], [2.713, 7.365, 0.129], [3.709, 5.573, 9.667]]}}, "notes_on_the_results": {"why_null": "Values of r2scan_gap_ev and hse06_gap_ev that aren't known to be sound are left out."}, "run_times": ["the first learned potential's quench at 0.5 K/ps in LAMMPS, 4 melts to a run, 4 runs (400 atoms): 6,235 to 6,704 s each on 4 vCPUs (AMD EPYC).", "the second learned potential's quench at 0.5 K/ps in LAMMPS, 16 melts to a run: 4,517 s on 16 vCPUs (Intel Xeon).", "the second learned potential's quench of small cells in LAMMPS, 6 cells to a run: 166 s on 8 vCPUs (AMD EPYC).", "r²SCAN-D3 relaxation of the atoms in the DFT code, 6 cells to a run: 1,053 s on 16 vCPUs (Intel Xeon).", "HSE06 single point, 6 cells to a run: 517 s on 16 vCPUs (Intel Xeon).", "r²SCAN-D3 single point, 6 cells to a run: 95 s on 16 vCPUs (Intel Xeon)."]}